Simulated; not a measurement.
{"material": "Pm-3m YMg(110) on R-3m Bi₂Te₃(0001)", "family": "metals on semiconductors and insulators", "design": {"substrate": "Bi2Te3", "film": "YMg", "fit": 1}, "method": "One abrupt interface between two stoichiometric slabs in vacuum, at 0 K, with the film strained to the substrate. Indices are on the axes of each space group's standard setting. Each crystal was relaxed beforehand in r²SCAN+rVV10 in VASP. The learned potential PET-MAD ranked its faces and endings, and with D3 chose the arrangement, and but for magnetic metals and some other magnets set the film's thinning and inner displacements and each slab's far face, which DFT holds as they are. r²SCAN+rVV10 in our DFT code (PAW, 480 eV, dipole correction) relaxed up to 6 Å on each side of the interface, and the same atoms of each slab alone, for up to three pairs of endings. The values are those of the pair with the highest work of separation less the cost of its two cuts, which is the potential's less what the bare slabs gain in DFT. Band edges are those of the unstrained bulk crystals in HSE06, plus any spin–orbit shift, lined up by the atoms' potentials in each slab's middle, and followed to the interface along any field there. The spin–orbit shifts of Bi₂Te₃ are HSE06's own, on that build. They're how far the whole zone's edges move, against the mean potential, when the coupling is turned on.", "check_against_measurements": {"summary": "The barriers were compared with published measurements on 249 pairs, whatever face was measured and with a pair's two barriers related by its measured gap, and were 0.45 eV off for electrons and 0.53 for holes (root mean square), with the largest misses on wide gaps. Their differences between two substrates under one metal beat predicting none, though for electrons only narrowly without the gaps of over 5 eV, but those between two metals on one substrate didn't: they were 0.44 eV off against 0.38, though 70% of those measured at 0.2 eV or more had the right sign. The works were compared with those of 62 pairs, mostly from liquid drops on ceramics or glass and then raised by 28% (the median by which the solid metals' calculated surface energies exceed their liquids' measured surface tensions), and were 0.76 J/m² too high on average, most of all on nitrides, SiC and diamond, and their differences were worse than predicting none (1.04 against 0.54 J/m²). The dipole is unchecked. Where two metals' barriers were calculated to differ by 0.65 eV or more, the measured difference was typically a third of that, so a ranking of metals is the calculation's, and may not hold in real contacts. The 25 electron barriers that were calculated at 0.6 eV or less, with 1.5 eV or more for holes, were 0.5 eV too low on average. About a fifth of the library was added after this comparison: most of its magnets, ordered alloys and semimetals, every crystal of over 24 atoms, and those with Pr, Nd or a noble gas. Eleven electron barriers with those metals, seven of them Cr's, were then 0.77 eV off, or 0.43 without Cr on BN, which was 2.2 eV too low. Three more were stopped unfinished.", "properties": {"electron barrier": {"bar": "missed, with an error in a change of substrate of 0.63 eV, against a bar of 0.40 and 1.31 for predicting no change", "least_change_taken_as_resolved": "0.65 eV"}, "hole barrier": {"bar": "missed, with an error in a change of substrate of 0.80 eV, against a bar of 0.40 and 1.71 for predicting no change", "least_change_taken_as_resolved": "0.8 eV"}}, "failed": {"a barrier's change between two metals on one substrate": "an error of 0.44 eV, against a bar of 0.40 and 0.38 for predicting no change", "work of separation": "an error in a change of 1.04 J/m², against a bar of 0.45 and 0.54 for predicting no change"}}, "known_limit": "Against measurements of liquid metals on crystals with a gap, this method's works of separation did worse than predicting no change. They are those of ideal, clean faces, and can be many times the measured ones, above all on diamond, SiC and nitrides. Our DFT code often warns that a k-mesh, which is shifted off Γ, lacks the crystal's symmetry. For 107 bulk crystals with that warning, the HSE06 gaps were within 0.1 eV of VASP's. Its effect on the slabs is untested.", "warnings": ["Nothing tests how far the two crystals would react in time, or whether this interface could be grown. Other faces, endings or oxygen contents can give very different values."], "caution": "Some of these results are doubtful; see the notes after them.", "substrate": {"formula": "Bi2Te3", "space_group": "R-3m", "lattice_lengths_A": [4.393, 4.393, 31.582], "face": "(0001)", "cells_in_the_ending": 1, "outer_planes_before_relaxing": "Te, Bi at 1.7 Å", "on_the_relaxed_bare_face": "each element's outermost atom lies at a depth of 0.0 Å for Te and 1.7 Å for Bi", "hse06_gap_eV": 0.08, "r2scan_rvv10_gap_without_spin_orbit_coupling_eV": 0.72, "spin_orbit_coupling_included": true, "bare_ionisation_energy_eV": 5.3, "bare_electron_affinity_eV": 5.21}, "film": {"formula": "YMg", "space_group": "Pm-3m", "lattice_lengths_A": [3.802, 3.802, 3.802], "face": "(110)", "cells_in_the_ending": 1, "outer_planes_before_relaxing": "YMg, YMg at 2.7 Å", "on_the_relaxed_bare_face": "each element's outermost atom lies at a depth of 0.0 Å for Mg and 0.2 Å for Y", "note": "The lattice lengths are the unstrained crystal's, and the bare levels the strained film's.", "bare_work_function_eV": 3.7}, "fit": "4 cells of YMg(110) on 5 of Bi₂Te₃(0001), with [001] along [10-10], in 83.6 Å² and 115 atoms; the film is strained by +2.1% and +0.1% in the plane and +0.1% along its normal", "values": {"electron_barrier_eV": null, "hole_barrier_eV": null, "work_of_separation_J_per_m2": 1.68, "shortest_distance_across_A": 2.72, "interface_dipole_eV": null}, "standard_errors": {"electron_barrier_eV": null, "hole_barrier_eV": null, "interface_dipole_eV": null}, "definitions": {"electron_barrier_eV": "The substrate's conduction edge less the Fermi level.", "hole_barrier_eV": "The Fermi level less the substrate's valence edge.", "work_of_separation_J_per_m2": "The energy to part the interface into two relaxed slabs, with the film still strained.", "shortest_distance_across_A": "The shortest distance between an atom of the substrate and one of the film.", "interface_dipole_eV": "How far joining raises the film's levels against the substrate's, from where a common vacuum level puts them.", "standard_errors": "Rough allowances for tied endings, a field in a slab, charge in r²SCAN's bands or a semimetal's gap on the k-mesh. They aren't statistical, and leave out the method's own error."}, "search": ["the learned potential PET-MAD, with D3's dispersion, relaxed 32 placings, and has a work of separation of 1.73 J/m² for this one", "Bi₂Te₃ ends, before relaxing and in one cell of its face, in Te, Bi at 1.7 Å", "YMg ends, before relaxing and in one cell of its face, in YMg, YMg at 2.7 Å"], "other_endings": [], "bonding": "shortest distance across 2.72 Å (Mg–Te, the film's atom first); contacts within 1.17 times their covalent radii and 0.7 Å of both atoms' shortest: Mg–Te 7.2 per nm² at 2.72–3.25 Å, Y–Te 15.6 per nm² at 2.95–3.42 Å, Y–Bi 1.2 per nm² at 3.21 Å, Mg–Bi 1.2 per nm² at 3.31 Å", "structure": {"cell_A": [[0.0, 7.609, 0.0], [-10.983, -3.805, 0.0], [0.0, 0.0, 56.0]], "symbols": "Te Bi Te Bi Te Te Bi Te Bi Te Te Bi Te Bi Te Te Bi Te Bi Te Te Bi Te Bi Te Te Bi Te Bi Te Te Bi Te Bi Te Te Bi Te Bi Te Te Bi Te Bi Te Te Bi Te Bi Te Te Bi Te Bi Te Te Bi Te Bi Te Te Bi Te Bi Te Te Bi Te Bi Te Te Bi Te Bi Te Y Mg Y Mg Y Mg Y Mg Y Mg Y Mg Y Mg Y Mg Y Mg Y Mg Y Mg Y Mg Y Mg Y Mg Y Mg Y Mg Y Mg Y Mg Y Mg Y Mg", "substrate_atoms": 75, "positions_from_the_learned_potential_A": [[-8.78, 0.0, 7.11], [-6.58, 1.27, 8.81], [-8.78, 2.54, 10.88], [-8.79, 0.0, 12.91], [-6.59, 1.27, 14.63], [-8.79, 2.54, 17.65], [-6.59, 3.8, 19.37], [-6.59, 1.27, 21.4], [-8.79, 2.54, 23.44], [-6.59, 3.8, 25.16], [-6.59, 1.27, 28.17], [-8.79, 2.54, 29.89], [-8.75, -0.03, 31.97], [-5.87, 1.71, 33.95], [-8.67, 2.5, 35.78], [-4.39, 0.0, 7.11], [-2.19, 1.27, 8.81], [-4.39, 2.54, 10.88], [-4.39, 0.0, 12.91], [-2.2, 1.27, 14.63], [-4.39, 2.54, 17.65], [-2.2, 3.8, 19.37], [-2.2, 1.27, 21.4], [-4.39, 2.54, 23.44], [-2.2, 3.8, 25.16], [-2.2, 1.27, 28.17], [-4.39, 2.54, 29.89], [-4.44, -0.04, 31.81], [-2.81, 2.1, 34.36], [-4.34, 1.29, 37.46], [-6.58, 3.81, 7.11], [-4.39, 5.08, 8.81], [-6.59, -1.26, 10.88], [-6.59, 3.8, 12.91], [-4.39, 5.07, 14.63], [-6.59, -1.27, 17.65], [-4.39, -0.0, 19.37], [-4.39, 5.07, 21.4], [-6.59, -1.27, 23.44], [-4.39, -0.0, 25.16], [-4.39, 5.07, 28.17], [-6.59, -1.27, 29.89], [-6.6, 3.82, 31.93], [-4.67, 4.4, 35.27], [-6.93, -1.05, 35.92], [-10.98, -3.8, 7.11], [-8.78, -2.53, 8.81], [-10.98, -1.26, 10.88], [-10.98, -3.8, 12.91], [-8.79, -2.54, 14.63], [-10.98, -1.27, 17.65], [-8.79, -0.0, 19.37], [-8.79, -2.54, 21.4], [-10.98, -1.27, 23.44], [-8.79, -0.0, 25.16], [-8.79, -2.54, 28.17], [-0.0, 2.54, 29.89], [-0.01, 7.56, 32.08], [-8.77, -2.5, 33.69], [-10.96, -1.4, 36.14], [-2.19, 3.81, 7.11], [-10.98, 1.27, 8.81], [-2.19, 6.34, 10.88], [-2.2, 3.8, 12.91], [-0.0, 5.07, 14.63], [-2.2, 6.34, 17.65], [-0.0, 7.61, 19.37], [-0.0, 5.07, 21.4], [-2.2, 6.34, 23.44], [-0.0, 7.61, 25.16], [-10.98, 1.27, 28.17], [-2.2, 6.34, 29.89], [-2.19, 3.82, 31.99], [-10.93, 1.28, 33.8], [-1.7, 6.34, 36.0], [-7.33, 4.72, 48.73], [-4.58, 2.82, 48.89], [-4.58, 4.72, 46.22], [-7.32, 2.82, 46.14], [-7.33, 4.72, 43.52], [-4.58, 2.82, 43.52], [-4.59, 4.76, 40.99], [-7.32, 2.98, 40.7], [-8.46, -2.85, 37.79], [-5.57, 3.57, 38.26], [-1.83, 4.72, 48.73], [-10.07, -0.98, 48.89], [-10.07, 0.92, 46.22], [-1.83, 2.82, 46.14], [-1.84, 4.72, 43.52], [-10.07, -0.98, 43.52], [-9.93, 1.02, 41.02], [-1.76, 2.93, 40.78], [-2.44, 3.99, 37.61], [-10.43, -0.68, 38.73], [-7.33, 0.92, 48.73], [-4.58, -0.98, 48.89], [-4.58, 0.92, 46.22], [-7.32, -0.98, 46.14], [-7.33, 0.92, 43.52], [-4.58, -0.98, 43.52], [-4.54, 0.98, 40.68], [-7.33, -1.12, 40.66], [-7.45, 0.95, 38.11], [-4.86, -1.33, 38.21], [-1.83, 0.92, 48.73], [-10.07, 2.82, 48.89], [-10.07, -2.89, 46.22], [-1.83, 6.63, 46.14], [-1.84, 0.92, 43.52], [-10.07, 2.82, 43.52], [-10.18, -2.98, 40.93], [-1.85, 6.35, 40.69], [-1.53, 0.7, 38.22], [-10.51, 2.18, 38.12]], "relaxed_positions_A": [[-8.78, 0.0, 7.11], [-6.58, 1.27, 8.81], [-8.78, 2.54, 10.88], [-8.79, 0.0, 12.91], [-6.59, 1.27, 14.63], [-8.79, 2.54, 17.65], [-6.59, 3.8, 19.37], [-6.59, 1.27, 21.4], [-8.79, 2.54, 23.44], [-6.59, 3.8, 25.16], [-6.59, 1.27, 28.17], [-8.79, 2.54, 29.89], [-8.73, -0.04, 32.01], [-5.81, 1.9, 34.12], [-8.69, 2.54, 35.83], [-4.39, 0.0, 7.11], [-2.19, 1.27, 8.81], [-4.39, 2.54, 10.88], [-4.39, 0.0, 12.91], [-2.2, 1.27, 14.63], [-4.39, 2.54, 17.65], [-2.2, 3.8, 19.37], [-2.2, 1.27, 21.4], [-4.39, 2.54, 23.44], [-2.2, 3.8, 25.16], [-2.2, 1.27, 28.17], [-4.39, 2.54, 29.89], [-4.42, -0.04, 31.74], [-2.75, 2.11, 34.36], [-4.37, 1.22, 37.24], [-6.58, 3.81, 7.11], [-4.39, 5.08, 8.81], [-6.59, -1.26, 10.88], [-6.59, 3.8, 12.91], [-4.39, 5.07, 14.63], [-6.59, -1.27, 17.65], [-4.39, 0.0, 19.37], [-4.39, 5.07, 21.4], [-6.59, -1.27, 23.44], [-4.39, 0.0, 25.16], [-4.39, 5.07, 28.17], [-6.59, -1.27, 29.89], [-6.6, 3.83, 31.96], [-4.64, 4.51, 35.29], [-7.0, -1.07, 35.82], [-10.98, -3.8, 7.11], [-8.78, -2.53, 8.81], [-10.98, -1.26, 10.88], [-10.98, -3.8, 12.91], [-8.79, -2.54, 14.63], [-10.98, -1.27, 17.65], [-8.79, 0.0, 19.37], [-8.79, -2.54, 21.4], [-10.98, -1.27, 23.44], [-8.79, 0.0, 25.16], [-8.79, -2.54, 28.17], [0.0, 2.54, 29.89], [-0.05, 7.52, 32.06], [-8.8, -2.54, 33.7], [-10.87, -1.42, 36.13], [-2.19, 3.81, 7.11], [-10.98, 1.27, 8.81], [-2.19, 6.34, 10.88], [-2.2, 3.8, 12.91], [0.0, 5.07, 14.63], [-2.2, 6.34, 17.65], [0.0, 7.61, 19.37], [0.0, 5.07, 21.4], [-2.2, 6.34, 23.44], [0.0, 7.61, 25.16], [-10.98, 1.27, 28.17], [-2.2, 6.34, 29.89], [-2.16, 3.85, 32.01], [-10.92, 1.23, 33.82], [-1.61, 6.39, 35.99], [-7.34, 4.75, 48.76], [-4.59, 2.85, 48.93], [-4.59, 4.75, 46.26], [-7.33, 2.85, 46.18], [-7.34, 4.75, 43.55], [-4.59, 2.85, 43.55], [-4.6, 4.8, 41.03], [-7.33, 2.96, 40.71], [-8.34, -2.82, 37.84], [-5.47, 3.46, 38.32], [-1.84, 4.75, 48.76], [-10.08, -0.95, 48.93], [-10.08, 0.95, 46.26], [-1.84, 2.85, 46.18], [-1.85, 4.75, 43.55], [-10.08, -0.95, 43.55], [-9.99, 1.07, 41.03], [-1.8, 2.97, 40.76], [-2.38, 3.99, 37.51], [-10.41, -0.68, 38.7], [-7.34, 0.95, 48.76], [-4.59, -0.95, 48.93], [-4.59, 0.95, 46.26], [-7.33, -0.95, 46.18], [-7.34, 0.95, 43.55], [-4.59, -0.95, 43.55], [-4.54, 1.03, 40.6], [-7.36, -1.05, 40.71], [-7.49, 0.9, 38.09], [-4.82, -1.36, 38.2], [-1.84, 0.95, 48.76], [-10.08, 2.85, 48.93], [-10.08, -2.86, 46.26], [-1.84, 6.66, 46.18], [-1.85, 0.95, 43.55], [-10.08, 2.85, 43.55], [-10.17, -2.96, 40.95], [-1.88, 6.43, 40.74], [-1.57, 0.71, 38.23], [-10.49, 2.23, 38.15]], "largest_force_eV_per_A": 0.05}, "notes_on_the_results": {"warnings": ["Spin–orbit coupling may close or invert Bi₂Te₃'s gap, so its edges may be out by a few tenths of an eV.", "The joined cell has rearranged, moving an atom of Te in Bi₂Te₃ by 2.0 Å, and another search could end elsewhere.", "The comparison with measurements had no search of the whole zone, and took every spin–orbit shift from r²SCAN, so it doesn't test how the edges of Bi₂Te₃ are found here."], "why_null": "Values of electron_barrier_eV, hole_barrier_eV and interface_dipole_eV that aren't known to be sound are left out."}, "run_times": ["structure search with the learned potential PET-MAD and D3 (115 atoms): 124 s on 16 vCPUs (Intel Xeon).", "r²SCAN+rVV10 potentials and edges of a bulk crystal in our DFT code (5 atoms): 7 s on 16 vCPUs (AMD EPYC).", "HSE06 band edges of a bulk crystal in our DFT code (5 atoms): 10 s on 16 vCPUs (AMD EPYC).", "r²SCAN+rVV10 relaxation of a slab in our DFT code, 3 runs (40 to 115 atoms): 25 to 402 s each on 16 vCPUs (AMD EPYC).", "r²SCAN+rVV10 single point of a slab in our DFT code (115 atoms): 244 s on 60 vCPUs (AMD EPYC).", "r²SCAN+rVV10 single point of a slab in our DFT code, 2 runs (40 to 75 atoms): 56 to 113 s each on 16 vCPUs (AMD EPYC).", "HSE06 band edges of Bi₂Te₃, at listed points and over the zone, in our DFT code (5 atoms): 14 s on 16 vCPUs (AMD EPYC).", "HSE06 band edges of Bi₂Te₃ over the zone, without and with spin–orbit coupling, each started from r²SCAN, in our DFT code (5 atoms): 174 s on 16 vCPUs (Intel Xeon)."]}